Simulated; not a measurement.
{"formula": "BiCdO2At", "space_group": "P2_1/m", "property": "Bader charges", "method": {"name": "r²SCAN+rVV10, with Bader's analysis of the density", "program": "our DFT code", "known_error": "In our tests on over 100 crystals, our DFT code's and VASP's mean charges of an element differed by 0.01 e in the median, and by about 0.3 e at most, in perchlorates, where our DFT code's match a calculation with all the electrons."}, "notes": ["A Bader charge is not an oxidation state: in a salt it's usually smaller, and in an alloy it also counts how the atoms share the space.", "Our own script averages the atoms' charges, and gives any maximum of the density on a bond between two like atoms of a non-metal or metalloid to those atoms.", "The values leave out spin–orbit coupling.", "The remaining notes are on the crystal's structure and ground state.", "Nearly all the compounds of At from which the hull is built are copies of like elements' compounds, so a missing competing phase is likelier than usual.", "Spin–orbit coupling, left out unless a result names it, is strong in At. In our r²SCAN tests it raised four astatides' formation energies by 0.2 eV per At atom, lowered KAtF₄'s by as much, and narrowed the astatides' gaps by up to 0.9 eV.", "The gap of an oxide of Zn, Cd, In or tetravalent Sn in r²SCAN+rVV10 is often half the real one.", "With spin–orbit coupling a gap in r²SCAN+rVV10 is usually too narrow, so it needn't be nearer the real one than the gap without."], "structure": {"cell": {"a": 7, "b": 4.24, "c": 7.7, "beta": 98.14}, "sites": [["Bi", "2e", 0.1625, 0.25, 0.3979], ["Cd", "2e", 0.1278, 0.25, 0.893], ["O", "2e", -0.0083, 0.25, 0.1428], ["O", "2e", 0.9618, 0.25, 0.5978], ["At", "2e", 0.5131, 0.25, 0.7822]], "relaxed_in": "r²SCAN+rVV10", "starting_structure": "a guess, made by putting other elements into another crystal's structure, with its cell estimated from like compounds, by learned potentials and a fit to DFT's volumes"}, "values": {"mean_charges_e": {"Bi": 1.78, "Cd": 1.18, "O": -1.23, "At": -0.5}, "mean_basin_volumes_Å3": {"Bi": 21.1, "Cd": 17.3, "O": 14.3, "At": 46.1}}, "ground_state": {"method": "r²SCAN+rVV10", "program": "our DFT code", "energy_above_hull_meV_per_atom": 7, "magnetic_order": "none"}, "run_times": {"this_property": ["Our DFT code, r²SCAN+rVV10 single point with Bader charges (10 atoms, 180 k-points): 8 s on 16 vCPUs (AMD EPYC)."]}}